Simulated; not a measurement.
{"formula": "K3LuSb2", "space_group": "Ibam", "property": "lattice thermal conductivity", "of": {"temperature_K": 300}, "method": {"name": "the phonons' Boltzmann equation with three-phonon, four-phonon and isotope scattering, and wave-like tunnelling between branches, on forces from r²SCAN+rVV10", "program": "The DFT code, phono3py 4.13 and FourPhonon 1.3, with our own scripts for the force constants", "known_error": "In our test of r²SCAN near 300 K on 44 crystals that are bonded in three dimensions, it lay typically 13% above single crystals' measured values and 50% above polycrystals', and one in ten was off by a factor of 2."}, "notes": ["The crystal is taken as perfectly ordered, and any mixing of its elements on one kind of site, as in a solid solution, would usually lower the conductivity, and greatly if their masses differ widely.", "The conductivity is a mean over directions, for the perfect lattice as it is at 0 K, whether or not that survives to this temperature.", "The force constants were fitted to the forces in 118 randomly displaced supercells, with Born charges found by perturbation theory with r²SCAN.", "The strongest bonds set the cubic forces' share, which says little of a loosely held atom.", "The carriers' medians are weighted by the heat that each mode carries, and that of the free path needn't be the product of the other two. These medians follow whichever modes still carry the heat, so more scattering can raise them.", "Branches are counted from the lowest at each wavevector.", "The phonons' mesh has 810 wavevectors, and a listed mode's share of the heat is that of all its equivalent wavevectors together. The modes nearest Γ also stand for the longer waves that the mesh misses, so their shares, and those of the lowest frequencies, depend on the mesh.", "Tunnelling between branches is in the conductivity, and is left out of the shares of the heat and of the medians.", "An element's sites are numbered in the order in which the structure lists them.", "Wavevectors q are in the reciprocal axes of the conventional cell.", "The values leave out spin–orbit coupling.", "The remaining notes are on the crystal's structure and ground state.", "The gap in r²SCAN+rVV10 is typically 20 to 30% too narrow, by our tests."], "caution": "Some of these results are doubtful; see the notes after them.", "structure": {"cell": {"a": 8.213, "b": 16.165, "c": 7.328}, "sites": [["K", "4a", 0, 0, 0.25], ["K", "8j", 0.2138, 0.315, 0], ["Lu", "4b", 0.5, 0, 0.25], ["Sb", "8j", 0.199, 0.6033, 0]], "relaxed_in": "r²SCAN+rVV10", "starting_structure": "a guess, made by putting other elements into another crystal's structure, and relaxing or resizing it with learned potentials"}, "values": {"conductivity_W_per_m_K": 0.77, "conductivity_by_axis_W_per_m_K": {"a": 0.63, "b": 0.64, "c": 1.0}, "isotopically_pure_conductivity_W_per_m_K": 0.77, "conductivity_in_100_nm_grains_W_per_m_K": 0.62, "conductivity_by_axis_within_one_100_nm_grain_W_per_m_K": {"a": 0.5, "b": 0.47, "c": 0.88}, "frequency_below_which_heat_is_carried_in_100_nm_grains_cm-1": {"50%": 28, "90%": 95}, "percent_of_heat_by_the_lowest_three_branches_in_100_nm_grains": 65, "lattice_thermal_diffusivity_mm2_per_s": 0.77, "isochoric_heat_capacity_MJ_per_m3_K": 1.0, "heat_carriers": {"median_free_path_nm": 15, "median_speed_km_per_s": 1.4, "median_lifetime_ps": 9.6, "percent_of_heat_capacity_that_carries_half_the_heat": 1.3}, "frequency_below_which_heat_is_carried_cm-1": {"50%": 23, "90%": 80}, "percent_of_heat_by_frequency_cm-1": {"0 to 20": 43, "20 to 40": 32, "40 to 60": 8, "60 to 80": 7, "80 to 100": 3, "100 to 120": 2, "over 120": 5}, "percent_of_heat_by_branch": {"1": 23, "2": 26, "3": 24, "4": 4, "5": 2, "6": 1, "7 to 36": 20}, "modes_that_carry_the_most_heat": [{"branch": 3, "at": "q = (0, 1/5, 0)", "equivalent_wavevectors": 2, "frequency_cm-1": 12, "speed_km_per_s": 2.8, "lifetime_ps": 92, "percent_of_heat": 3.7}, {"branch": 2, "at": "q = (1/9, 0, 0)", "equivalent_wavevectors": 2, "frequency_cm-1": 7, "speed_km_per_s": 1.6, "lifetime_ps": 140, "percent_of_heat": 2.0}, {"branch": 3, "at": "q = (1/9, 1/5, 1/9)", "equivalent_wavevectors": 8, "frequency_cm-1": 21, "speed_km_per_s": 2.5, "lifetime_ps": 14, "percent_of_heat": 1.7}, {"branch": 3, "at": "q = (1/9, 1/5, 0)", "equivalent_wavevectors": 4, "frequency_cm-1": 16, "speed_km_per_s": 2.5, "lifetime_ps": 27, "percent_of_heat": 1.7}, {"branch": 2, "at": "q = (1/9, 1/5, 0)", "equivalent_wavevectors": 4, "frequency_cm-1": 9, "speed_km_per_s": 1.5, "lifetime_ps": 76, "percent_of_heat": 1.6}, {"branch": 1, "at": "q = (1/9, 1/5, 1/9)", "equivalent_wavevectors": 8, "frequency_cm-1": 11, "speed_km_per_s": 1.3, "lifetime_ps": 45, "percent_of_heat": 1.5}, {"branch": 2, "at": "q = (0, 0, 1/9)", "equivalent_wavevectors": 2, "frequency_cm-1": 8, "speed_km_per_s": 1.6, "lifetime_ps": 80, "percent_of_heat": 1.4}, {"branch": 1, "at": "q = (0, 1/5, 0)", "equivalent_wavevectors": 2, "frequency_cm-1": 6, "speed_km_per_s": 1.4, "lifetime_ps": 140, "percent_of_heat": 1.4}], "heat_capacity_weighted_anharmonic_linewidth_percent_of_frequency": 3.9, "cubic_forces_at_classical_thermal_displacements_percent_of_harmonic": 23, "four_phonon_percent_of_heat_carrying_phonons_scattering": 11, "tunnelling_percent_of_conductivity": 15}, "ground_state": {"method": "r²SCAN+rVV10", "program": "dft", "energy_above_hull_meV_per_atom": 1, "magnetic_order": "none"}, "notes_on_the_results": {"notes": ["The conductivity would be 12% higher without four-phonon scattering, and 1% lower in the relaxation-time approximation.", "Our own correction for the longest sound waves, which phono3py's mesh samples poorly, gives 10% of the conductivity.", "The grains' walls are taken to scatter every phonon. The conductivity in grains includes 0.12 W/(m K) of tunnelling, which was calculated again with the walls' scattering added to the modes' widths. The values by axis within one grain include tunnelling.", "Tunnelling isn't calculated again for the mean values without four-phonon scattering and with one isotope of each element, but is held at 0.12 W/(m K).", "By the fitted force constants, the lowest optical mode at Γ is 38 cm⁻¹, with 53% of its kinetic energy on K (51% on K2), 33% on Sb and 15% on Lu; and the lowest mode of the waves that double the cell, at q = (1/2, 1/2, 0), is 12 cm⁻¹, with 56% of its kinetic energy on K (34% on K2 and 21% on K1) and 44% on Sb. Under 40 cm⁻¹ the fit can be off by tens of cm⁻¹, and can hide a weak instability. A mode can be low because its atoms are heavy, so these shares needn't show which atom is held most loosely.", "In its harmonic spectrum, by frozen waves, a mode at Γ or on the zone's boundary is too soft, beside the calculation's noise, to be sure of its frequency or that it's real."]}, "run_times": {"this_property": ["Drawing of randomly displaced supercells: 1 s on 4 vCPUs (AMD EPYC).", "r²SCAN+rVV10 single point, 122 runs: from 10 s (36 atoms, 4 k-points) to 2.2 min (60 atoms, 12 k-points) on 16 vCPUs (Intel Xeon), summing to 69 min.", "r²SCAN DFPT permittivity and Born charges with their ground state (12 atoms, 32 k-points, further k-points of its own for the field's response): 42 s on 16 vCPUs (Intel Xeon).", "phono3py and FourPhonon, phonon Boltzmann transport with three-phonon scattering and randomly sampled four-phonon processes, after a fit of force constants to given forces (12 atoms, 810 three-phonon q-points): 4.9 min on 16 vCPUs (AMD EPYC).", "Together these used 20 vCPU-hours."]}}